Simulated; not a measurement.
{"property": "local vibrational modes of a defect", "host": "4H-SiC", "formula": "SiC", "defect": "Sc on a site of Si paired with an interstitial C", "symbol": "Sc_Si–C_i", "charge": "+1", "space_group_of_the_host": "P6_3mc", "series": ["Local modes of an interstitial C paired with another defect, in 4H-SiC", "Local modes of Sc_Si–C_i in 4H-SiC, by charge", "Local modes of Sc_Si–C_i(+1) across hosts"], "method": "Every value is calculated by DFT, and not measured, in the plane-wave PAW program VASP 6.6.1, and is in the meta-GGA r²SCAN unless it's under another method's name. The cell has 96 sites, on the lattice of r²SCAN in our DFT code, with one mean-value k-point, a cutoff of 500 eV and the PAW files C_GW_new, Sc_sv_GW and Si. Its charge has a uniform background, and its forces no correction for that. Each run began with a rough one in PBEsol, from neutral atoms, whose mismatch in charge can set off a BRMIX warning there. The form and spin that it starts from were the lowest at this charge in HSE06, in a search of many sites, shapes and spins in our DFT code, on an earlier build, in which this charge is stable for some Fermi levels. That leaves out states whose carrier spreads into the host's bands. Such a search misses a lower form in about 4% of cases. r²SCAN relaxed that start, and moved the light atom (C#1) by ±0.02 Å along three axes. The other force constants began as the perfect supercell's in r²SCAN, with guessed springs for new bonds. Those that a local mode needs were then calculated, by further moves along it, until at least 95% of it lay along calculated moves. That analysis is by our own code. To compare methods, the screened hybrid HSE06 and the GGAs PBEsol and RPBE were each set to relax the defect in that cell, and to move it there along the highest of those modes, up to three (only the highest of a degenerate set), allowing for a small change in their shape. All keep that one lattice. Each method's own would change its values. There is no dispersion term, spin–orbit coupling, temperature or zero-point expansion of the lattice.", "lab_check": "For modes of heavier atoms, r²SCAN passed a check against 45 measured lines in semiconductors, with none in an oxide. It found no mode for one. Its harmonic values of the rest were 2.0% off on average and 9% at worst, and its changes between defects in one host were 8% off, with the right sign in 269 of the 270 that were over 3%. HSE06 was about 2% off, and PBEsol and RPBE 3 to 4% too low. Over both H and heavier atoms, 45 isotope shifts were 4.6% off. Most of the measured lines were read in abstracts, reviews and tables, and no mode in a gap of the host's bands was among them.", "known_error": "In 95 defects in oxides, nitrides and other crystals with wide gaps, a cell of about twice this size changed local modes by 0.5% on average and 2.6% at most, but for one that relaxed otherwise. A 2×2×2 k-mesh changed those of about 120 defects by 0.2% on average and 3% at most. Harder PAW files at 950 eV changed 115 defects' modes by 0.5% on average and 7% at most. Moving every atom changed three defects' by at most 0.2%. A mode near a band's edge can count as local in one cell and not in another, and one can be missed if it's weakly localised, above all in a gap, or if it lies mostly on a displaced neighbour. Under 1,000 cm⁻¹ HSE06's values, which come from its forces, are now and then rough. ", "definitions": "A local mode here lies outside the perfect crystal's phonon bands (over 1% above their top, or in a gap and 2.5% clear of them), and has at least 30% of its kinetic energy on the light atoms and their neighbours. The defect's other atoms may have modes of their own, which are given apart, and only where they were calculated and lie over 2% above the bands. The point group is that of the atoms within about 3 Å of the defect, to 0.05 Å. Modes that it makes degenerate are given as one, at their mean, since the cell's shape and its k-points can split them, and can lower the point group too. Wavenumbers are harmonic unless they're called anharmonic, and are for each element's commonest isotope. Whether a mode shows in infrared absorption or Raman scattering isn't calculated. A light atom's force constants and own wavenumbers are with every other atom held, along its three principal axes, and aren't lines of a spectrum. Its quartiles are those of the wavenumbers among which its kinetic energy along that axis is shared once all atoms move. Inside the host's bands these are rough, since they rest mostly on the perfect crystal's force constants, and are no sharp lines. A small v is a vacancy.", "structure_in_r²SCAN": {"shape": "One Sc lies 0.64 Å from a 4-fold site of Si, with 6 C at 2.07 to 2.69 Å and 3 Si at 2.68 Å. One C lies 0.78 Å from a 4-fold site of C, with 1 C at 1.26 Å, 1 Si at 1.81 Å and 1 Sc at 2.21 Å. Those two atoms are 2.21 Å apart. Of the host's other atoms, these have drawn apart: Si–C from 1.89 to 2.67 Å.", "point_group": "Cs", "atoms_Å": {"C#1": "0.000 0.000 0.000", "C#2": "-0.993 -0.578 0.525", "Si#3": "1.274 0.735 1.060", "Sc#4": "-0.562 -0.326 -2.116"}, "largest_force_left_eV/Å": 0.004}, "electrons_in_r²SCAN": {"net_spin_μB": 0, "least_gap_within_one_spin_at_the_k_point_eV": 1.77, "energies_of_other_net_spins_above_it_unrelaxed_eV": {"2 μB": 1.74}}, "top_of_the_host's_phonon_bands_in_r²SCAN": "956 cm⁻¹, from the force constants of a perfect cell of 160 sites. Those lack the long-range field of the longest longitudinal optical waves, which may lie higher, or in a gap. Without that field a gap among the optical bands can also close, and a mode in it then isn't listed.", "local_modes": [{"r²SCAN_wavenumber_cm⁻¹": 1765, "degeneracy": 1, "lies": "85% above the host's phonon bands", "motion": "It mainly stretches C#2–C#1.", "shares_of_its_kinetic_energy": {"C#2": 0.51, "C#1": 0.49}, "moves_for_a_longest_of_1": {"C#1": "0.81 0.47 -0.31", "C#2": "-0.79 -0.46 0.40"}, "changes_of_bonds_with_those_moves": {"C#1–C#2": 1.98, "C#1–Si#3": -0.6}, "direction_of_C#1's_move": "72° from the c axis", "isotopes_in_r²SCAN": [{"change": "¹³C in place of ¹²C at C#1", "wavenumber_cm⁻¹": 1731, "shift_cm⁻¹": -33.5}, {"change": "¹³C in place of ¹²C at C#2", "wavenumber_cm⁻¹": 1730, "shift_cm⁻¹": -34.7}], "by_method_cm⁻¹": {"r²SCAN": 1765, "HSE06": 1833, "PBEsol": 1677, "RPBE": 1689}, "methods'_range_as_%_of_their_mean": 9.0}], "light_atoms_in_r²SCAN": [{"atom": "C#1", "neighbours_Å": {"C#2": 1.263, "Si#3": 1.813, "Sc#4": 2.214}, "principal_axes": [{"axis": "-0.84 -0.49 0.24", "force_constant_eV/Å²": 72.3, "own_wavenumber_cm⁻¹": 1280, "quartiles_cm⁻¹": [350, 840, 1760]}, {"axis": "0.22 0.11 0.97", "force_constant_eV/Å²": 15.7, "own_wavenumber_cm⁻¹": 596, "quartiles_cm⁻¹": [280, 530, 760]}, {"axis": "-0.50 0.87 0.02", "force_constant_eV/Å²": 6.11, "own_wavenumber_cm⁻¹": 372, "quartiles_cm⁻¹": [320, 360, 390]}]}], "bonds_by_method_Å": {"C#1–C#2": {"r²SCAN": 1.263, "HSE06": 1.254, "PBEsol": 1.281, "RPBE": 1.28}}, "host_crystal": {"primitive_cell_Å": ["3.0779 0.0000 0.0000", "-1.5390 2.6655 0.0000", "0.0000 0.0000 10.0772"], "supercell_matrices": {"96 sites": [[4, 2, 0], [-2, 2, 0], [1, 2, 1]]}}, "run_times": ["r²SCAN relaxation, force constants and local modes, in VASP, in the small cell (97 atoms): 1,405 s on 16 vCPUs (Intel Xeon).", "HSE06 relaxation and displacements, in VASP, in the small cell (97 atoms): 889 s on 32 vCPUs (AMD EPYC).", "PBEsol relaxation and displacements, in VASP, in the small cell (97 atoms): 190 s on 16 vCPUs (AMD EPYC).", "RPBE relaxation and displacements, in VASP, in the small cell (97 atoms): 262 s on 16 vCPUs (AMD EPYC).", "r²SCAN single point at another spin, in VASP, in the small cell (97 atoms): 188 s on 16 vCPUs (AMD EPYC)."]}